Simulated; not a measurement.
{"material": "I4₁/a BaWO₄(001) on Fd-3m Si(100)", "family": "junctions of semiconductors and insulators", "design": {"substrate": "Si", "film": "BaWO4", "fit": 1}, "method": "One abrupt interface between two stoichiometric slabs in vacuum, at 0 K, with the film strained to the substrate. Indices are on the axes of each space group's standard setting. Each crystal was relaxed beforehand in r²SCAN+rVV10 in VASP. The learned potential PET-MAD ranked its faces and endings, and with D3 chose the arrangement, and but for magnetic metals and some other magnets set the film's thinning and inner displacements and each slab's far face, which DFT holds as they are. r²SCAN+rVV10 in our DFT code (PAW, 480 eV, dipole correction) relaxed up to 6 Å on each side of the interface, and the same atoms of each slab alone, for up to three pairs of endings. The values are those of the pair with the highest work of separation less the cost of its two cuts, which is the potential's less what the bare slabs gain in DFT. Band edges are those of the unstrained bulk crystals in HSE06, plus any spin–orbit shift from r²SCAN in VASP, lined up by the atoms' potentials in each slab's middle, and followed to the interface along any field there.", "check_against_measurements": {"summary": "The valence offsets were compared with published measurements on 103 pairs, whatever face was measured, and the conduction offsets on 40, many of them derived from measured gaps. They were 0.91 and 0.93 eV off (root mean square). Half of the valence offsets were within 0.38 eV, but 19 missed by over 1 eV, and the worst by 3.9 eV. Sorted afterwards, those with a face that is said to be made neutral by a partly filled plane, or with a warning of a field, did no better than predicting no change, and those with a gap of over 6 eV were about 1.2 eV off. The work and the dipole are unchecked. About a fifth of the library was added after this comparison: most of its magnets, ordered alloys and semimetals, every crystal of over 24 atoms, and those with Pr, Nd or a noble gas.", "properties": {"valence offset": {"bar": "missed, with a mean error in a change of 0.92 eV, against a bar of 0.35 and 1.76 for predicting no change", "least_change_taken_as_resolved": "0.95 eV"}, "conduction offset": {"bar": "missed, with a mean error in a change of 0.70 eV, against a bar of 0.35 and 1.42 for predicting no change", "least_change_taken_as_resolved": "0.95 eV"}}}, "known_limit": "Our DFT code often warns that a k-mesh, which is shifted off Γ, lacks the crystal's symmetry. For 107 bulk crystals with that warning, the HSE06 gaps were within 0.1 eV of VASP's. Its effect on the slabs is untested.", "warnings": ["Nothing tests how far the two crystals would react in time, or whether this interface could be grown. Other faces, endings or oxygen contents can give very different values."], "substrate": {"formula": "Si", "space_group": "Fd-3m", "lattice_lengths_A": [5.431, 5.431, 5.431], "face": "(100)", "cells_in_the_ending": 1, "outer_planes_before_relaxing": "Si, Si at 1.4 Å, Si at 2.7 Å", "hse06_gap_eV": 1.12, "r2scan_rvv10_gap_without_spin_orbit_coupling_eV": 0.72, "spin_orbit_coupling_included": false, "bare_ionisation_energy_eV": 5.25, "bare_electron_affinity_eV": 4.13}, "film": {"formula": "BaWO4", "space_group": "I4_1/a", "lattice_lengths_A": [5.609, 5.609, 12.56], "face": "(001)", "cells_in_the_ending": 1, "outer_planes_before_relaxing": "O₂, BaW at 1.0 Å, O₂ at 2.0 Å", "on_the_relaxed_bare_face": "each element's outermost atom lies at a depth of 0.0 Å for O, 0.9 Å for Ba and 1.0 Å for W", "note": "The lattice lengths are the unstrained crystal's, and the bare levels the strained film's.", "hse06_gap_eV": 6.22, "r2scan_rvv10_gap_without_spin_orbit_coupling_eV": 5.19, "spin_orbit_coupling_included": true, "bare_ionisation_energy_eV": 8.02, "bare_electron_affinity_eV": 1.81}, "fit": "1 cell of BaWO₄(001) on 2 of Si(100), with [010] along [001], in 29.5 Å² and 74 atoms; the film is strained by −3.2% and −3.2% in the plane and +2.8% along its normal", "values": {"valence_offset_eV": -4.52, "conduction_offset_eV": 0.58, "work_of_separation_J_per_m2": 0.97, "shortest_distance_across_A": 1.76, "interface_dipole_eV": -1.75, "alignment": "straddling (type I), with the lower conduction edge in Si and the higher valence edge in Si"}, "standard_errors": {}, "definitions": {"valence_offset_eV": "The film's valence edge less the substrate's.", "conduction_offset_eV": "The film's conduction edge less the substrate's.", "work_of_separation_J_per_m2": "The energy to part the interface into two relaxed slabs, with the film still strained.", "shortest_distance_across_A": "The shortest distance between an atom of the substrate and one of the film.", "interface_dipole_eV": "How far joining raises the film's levels against the substrate's, from where a common vacuum level puts them."}, "search": ["the learned potential PET-MAD, with D3's dispersion, relaxed 32 placings, and has a work of separation of 1.07 J/m² for this one", "Si ends, before relaxing and in one cell of its face, in Si, Si at 1.4 Å, Si at 2.7 Å", "BaWO₄ ends, before relaxing and in one cell of its face, in O₂, BaW at 1.0 Å, O₂ at 2.0 Å", "the far face of Si, away from the interface, is capped with hydrogen, which the count of atoms includes"], "other_endings": [], "bonding": "shortest distance across 1.76 Å (O–Si, the film's atom first); contacts within 1.17 times their covalent radii and 0.7 Å of both atoms' shortest: O–Si 3.4 per nm² at 1.76 Å, Ba–Si 3.4 per nm² at 3.39 Å", "structure": {"cell_A": [[3.84, 3.84, 0.0], [-3.84, 3.84, 0.0], [0.0, 0.0, 57.6]], "symbols": "Si Si Si Si Si Si Si Si Si Si Si Si Si Si Si Si Si H H Si Si Si Si Si Si Si Si Si Si Si Si Si Si Si Si Si H H O O Ba W O O O O Ba W O O O O Ba W O O O O Ba W O O O O Ba W O O O O Ba W O O", "substrate_atoms": 38, "positions_from_the_learned_potential_A": [[1.92, 2.22, 8.67], [-0.0, 1.9, 9.96], [0.0, 7.66, 11.32], [-1.92, 3.84, 12.67], [-1.92, 5.76, 14.03], [0.0, 1.92, 15.38], [0.0, 0.0, 16.74], [-1.92, 3.84, 18.1], [-1.92, 5.76, 19.46], [0.0, 1.92, 20.82], [-3.84, 3.84, 22.17], [-1.92, 3.84, 23.53], [-1.92, 5.76, 24.89], [0.0, 1.92, 26.19], [-0.0, 0.08, 27.61], [-1.91, 3.8, 28.95], [-1.12, 5.74, 30.06], [1.91, 3.69, 8.44], [-1.92, 5.5, 7.29], [-1.92, 2.22, 8.67], [-0.0, 5.74, 9.96], [0.0, 3.82, 11.32], [1.92, 3.84, 12.67], [1.92, 5.76, 14.03], [0.0, 5.76, 15.38], [0.0, 3.84, 16.74], [1.92, 3.84, 18.1], [-1.92, 1.92, 19.46], [0.0, 5.76, 20.82], [0.0, 3.84, 22.17], [1.92, 3.84, 23.53], [1.92, 5.76, 24.89], [-0.0, 5.76, 26.3], [0.03, 3.75, 27.61], [1.93, 3.91, 29.02], [1.28, 5.82, 30.33], [-1.93, 3.69, 8.44], [1.92, 5.5, 7.29], [0.31, 4.02, 50.31], [1.07, 1.24, 50.3], [0.69, 6.47, 49.38], [0.69, 2.63, 49.28], [2.15, 3.04, 48.32], [-0.78, 2.22, 48.33], [-2.64, 4.15, 47.13], [0.17, 4.95, 47.13], [2.61, 4.55, 46.12], [-1.23, 4.55, 46.12], [-0.86, 3.15, 45.09], [-1.61, 5.96, 45.1], [-3.53, 4.04, 43.92], [1.06, 5.07, 43.91], [0.69, 2.63, 42.89], [0.69, 6.47, 42.89], [-1.74, 3.01, 41.87], [-0.72, 6.1, 41.87], [1.2, 4.18, 40.69], [0.18, 1.09, 40.69], [-1.23, 4.55, 39.66], [2.61, 4.55, 39.67], [2.98, 3.15, 38.64], [-1.61, 2.12, 38.64], [0.31, 4.04, 37.46], [1.06, 1.23, 37.46], [0.7, 6.48, 36.47], [0.68, 2.63, 36.45], [2.06, 3.08, 35.41], [-0.69, 2.19, 35.41], [-2.47, 4.02, 34.01], [0.15, 5.29, 34.05], [2.67, 4.38, 33.16], [-1.03, 4.41, 33.07], [-0.15, 2.99, 32.54], [-1.56, 5.59, 31.74]], "relaxed_positions_A": [[1.92, 2.22, 8.67], [-0.0, 1.9, 9.96], [0.0, 7.66, 11.32], [-1.92, 3.84, 12.67], [-1.92, 5.76, 14.03], [0.0, 1.92, 15.38], [0.0, 0.0, 16.74], [-1.92, 3.84, 18.1], [-1.92, 5.76, 19.46], [0.0, 1.92, 20.82], [-3.84, 3.84, 22.17], [-1.92, 3.84, 23.53], [-1.92, 5.76, 24.89], [0.0, 1.92, 26.19], [-0.02, 0.08, 27.62], [-1.92, 3.8, 28.94], [-1.14, 5.75, 30.04], [1.91, 3.69, 8.44], [-1.92, 5.5, 7.29], [-1.92, 2.22, 8.67], [-0.0, 5.74, 9.96], [0.0, 3.82, 11.32], [1.92, 3.84, 12.67], [1.92, 5.76, 14.03], [0.0, 5.76, 15.38], [0.0, 3.84, 16.74], [1.92, 3.84, 18.1], [-1.92, 1.92, 19.46], [0.0, 5.76, 20.82], [0.0, 3.84, 22.17], [1.92, 3.84, 23.53], [1.92, 5.76, 24.89], [-0.0, 5.76, 26.3], [0.02, 3.76, 27.61], [1.91, 3.93, 29.03], [1.24, 5.84, 30.34], [-1.93, 3.69, 8.44], [1.92, 5.5, 7.29], [0.39, 4.01, 50.22], [1.14, 1.24, 50.22], [0.76, 6.47, 49.3], [0.76, 2.62, 49.2], [2.22, 3.03, 48.24], [-0.7, 2.22, 48.24], [-2.56, 4.15, 47.05], [0.24, 4.94, 47.05], [2.68, 4.55, 46.04], [-1.16, 4.55, 46.03], [-0.78, 3.14, 45.01], [-1.54, 5.96, 45.01], [-3.45, 4.04, 43.83], [1.14, 5.06, 43.83], [0.76, 2.63, 42.81], [0.76, 6.47, 42.81], [-1.67, 3.0, 41.78], [-0.65, 6.1, 41.78], [1.27, 4.17, 40.61], [0.25, 1.08, 40.61], [-1.16, 4.55, 39.58], [2.68, 4.55, 39.58], [3.06, 3.14, 38.56], [-1.54, 2.12, 38.56], [0.39, 4.04, 37.38], [1.14, 1.22, 37.38], [0.77, 6.48, 36.34], [0.76, 2.63, 36.36], [2.13, 3.09, 35.33], [-0.63, 2.19, 35.34], [-2.42, 4.06, 34.05], [0.22, 5.25, 34.02], [2.74, 4.37, 33.01], [-0.99, 4.41, 33.06], [-0.15, 2.97, 32.51], [-1.59, 5.55, 31.74]], "largest_force_eV_per_A": 0.043}, "notes_on_the_results": {"warnings": ["In the slab of BaWO₄, the elements' potentials have shifted from the bulk's by amounts that differ by 0.33 eV, and their mean places its edges."]}, "run_times": ["structure search with the learned potential PET-MAD and D3 (74 atoms): 191 s on 16 vCPUs (AMD EPYC).", "r²SCAN+rVV10 potentials and edges of a bulk crystal in our DFT code, 2 runs (2 to 12 atoms): 5 to 6 s each on 16 vCPUs (AMD EPYC, Intel Xeon).", "HSE06 band edges of a bulk crystal in our DFT code, 2 runs (2 to 12 atoms): 6 to 25 s each on 16 vCPUs (Intel Xeon).", "r²SCAN+rVV10 relaxation of a slab in our DFT code, 3 runs (36 to 74 atoms): 93 to 219 s each on 16 vCPUs (AMD EPYC, Intel Xeon).", "r²SCAN+rVV10 single point of a slab in our DFT code, 3 runs (36 to 74 atoms): 25 to 138 s each on 16 vCPUs (Intel Xeon)."]}